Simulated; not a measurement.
{"material": "P2₁/m HfS₃(001) on P6₃mc AlN(11-20)", "family": "junctions of semiconductors and insulators", "design": {"substrate": "AlN", "film": "HfS3", "fit": 1}, "method": "One abrupt interface between two stoichiometric slabs in vacuum, at 0 K, with the film strained to the substrate. Indices are on the axes of each space group's standard setting. Each crystal was relaxed beforehand in r²SCAN+rVV10 in VASP. The learned potential PET-MAD ranked its faces and endings, and with D3 chose the arrangement, and but for magnetic metals and some other magnets set the film's thinning and inner displacements and each slab's far face, which DFT holds as they are. r²SCAN+rVV10 in our DFT code (PAW, 480 eV, dipole correction) relaxed up to 6 Å on each side of the interface, and the same atoms of each slab alone, for up to three pairs of endings. The values are those of the pair with the highest work of separation less the cost of its two cuts, which is the potential's less what the bare slabs gain in DFT. Band edges are those of the unstrained bulk crystals in HSE06, plus any spin–orbit shift from r²SCAN in VASP, lined up by the atoms' potentials in each slab's middle, and followed to the interface along any field there.", "check_against_measurements": {"summary": "The valence offsets were compared with published measurements on 103 pairs, whatever face was measured, and the conduction offsets on 40, many of them derived from measured gaps. They were 0.91 and 0.93 eV off (root mean square). Half of the valence offsets were within 0.38 eV, but 19 missed by over 1 eV, and the worst by 3.9 eV. Sorted afterwards, those with a face that is said to be made neutral by a partly filled plane, or with a warning of a field, did no better than predicting no change, and those with a gap of over 6 eV were about 1.2 eV off. The work and the dipole are unchecked. About a fifth of the library was added after this comparison: most of its magnets, ordered alloys and semimetals, every crystal of over 24 atoms, and those with Pr, Nd or a noble gas.", "properties": {"valence offset": {"bar": "missed, with a mean error in a change of 0.92 eV, against a bar of 0.35 and 1.76 for predicting no change", "least_change_taken_as_resolved": "0.95 eV"}, "conduction offset": {"bar": "missed, with a mean error in a change of 0.70 eV, against a bar of 0.35 and 1.42 for predicting no change", "least_change_taken_as_resolved": "0.95 eV"}}}, "warnings": ["Nothing tests how far the two crystals would react in time, or whether this interface could be grown. Other faces, endings or oxygen contents can give very different values."], "substrate": {"formula": "AlN", "space_group": "P6_3mc", "lattice_lengths_A": [3.102, 3.102, 4.972], "face": "(11-20)", "cells_in_the_ending": 1, "outer_planes_before_relaxing": "Al₂N₂, Al₂N₂ at 1.6 Å", "on_the_relaxed_bare_face": "each element's outermost atom lies at a depth of 0.0 Å for N and 0.2 Å for Al", "hse06_gap_eV": 5.64, "r2scan_rvv10_gap_without_spin_orbit_coupling_eV": 4.88, "spin_orbit_coupling_included": false, "bare_ionisation_energy_eV": 6.85, "bare_electron_affinity_eV": 1.2}, "film": {"formula": "HfS3", "space_group": "P2_1/m", "lattice_lengths_A": [5.096, 3.591, 8.996], "face": "(001)", "cells_in_the_ending": 1, "outer_planes_before_relaxing": "S₂, Hf at 1.6 Å, S at 2.5 Å", "on_the_relaxed_bare_face": "each element's outermost atom lies at a depth of 0.0 Å for S and 1.6 Å for Hf", "note": "The lattice lengths are the unstrained crystal's, and the bare levels the strained film's.", "hse06_gap_eV": 1.94, "r2scan_rvv10_gap_without_spin_orbit_coupling_eV": 1.41, "spin_orbit_coupling_included": true, "bare_ionisation_energy_eV": 6.51, "bare_electron_affinity_eV": 4.57}, "fit": "3 cells of HfS₃(001) on 2 of AlN(11-20), with [100] along [0001], in 53.4 Å² and 168 atoms; the film is strained by −0.3% and −2.4% in the plane and +0.9% along its normal", "values": {"valence_offset_eV": -0.34, "conduction_offset_eV": -4.05, "work_of_separation_J_per_m2": 0.39, "shortest_distance_across_A": 2.79, "interface_dipole_eV": -0.68, "alignment": "staggered (type II), with the lower conduction edge in HfS₃ and the higher valence edge in AlN"}, "standard_errors": {}, "definitions": {"valence_offset_eV": "The film's valence edge less the substrate's.", "conduction_offset_eV": "The film's conduction edge less the substrate's.", "work_of_separation_J_per_m2": "The energy to part the interface into two relaxed slabs, with the film still strained.", "shortest_distance_across_A": "The shortest distance between an atom of the substrate and one of the film.", "interface_dipole_eV": "How far joining raises the film's levels against the substrate's, from where a common vacuum level puts them."}, "search": ["the learned potential PET-MAD, with D3's dispersion, relaxed 32 placings, and has a work of separation of 0.49 J/m² for this one", "AlN ends, before relaxing and in one cell of its face, in Al₂N₂, Al₂N₂ at 1.6 Å", "HfS₃ ends, before relaxing and in one cell of its face, in S₂, Hf at 1.6 Å, S at 2.5 Å"], "other_endings": [], "bonding": "shortest distance across 2.79 Å (S–Al, the film's atom first); contacts within 1.17 times their covalent radii and 0.7 Å of both atoms' shortest: none", "structure": {"cell_A": [[4.972, 0.0, 0.0], [0.0, 10.744, 0.0], [0.0, 0.0, 57.6]], "symbols": "Al Al N N Al Al N N Al Al N N Al Al N N Al Al N N Al Al N N Al Al N N Al Al N N Al Al N N Al Al N N Al Al N N Al Al N N Al Al N N Al Al N N Al Al N N Al Al N N Al Al N N Al Al N N Al Al N N Al Al N N Al Al N N Al Al N N Al Al N N Al Al N N S S Hf S S Hf S S S S Hf S S Hf S S S S Hf S S Hf S S S S Hf S S Hf S S S S Hf S S Hf S S S S Hf S S Hf S S S S Hf S S Hf S S S S Hf S S Hf S S S S Hf S S Hf S S", "substrate_atoms": 96, "positions_from_the_learned_potential_A": [[4.87, 0.73, 7.19], [2.38, 4.64, 7.18], [3.11, 0.9, 7.02], [0.62, 4.48, 7.02], [0.0, 3.57, 8.5], [2.49, 1.8, 8.5], [3.08, 3.58, 8.54], [0.59, 1.79, 8.54], [4.96, 0.89, 10.11], [2.48, 4.48, 10.11], [3.06, 0.91, 10.09], [0.58, 4.47, 10.09], [4.96, 3.58, 11.65], [2.48, 1.79, 11.65], [3.07, 3.58, 11.64], [0.58, 1.79, 11.65], [4.96, 0.9, 13.19], [2.48, 4.48, 13.19], [3.07, 0.9, 13.19], [0.58, 4.48, 13.19], [4.96, 3.58, 14.74], [2.48, 1.79, 14.74], [3.07, 3.58, 14.74], [0.58, 1.79, 14.74], [4.96, 0.9, 16.3], [2.48, 4.48, 16.3], [3.07, 0.9, 16.3], [0.58, 4.48, 16.3], [4.96, 3.58, 17.85], [2.48, 1.79, 17.85], [3.07, 3.58, 17.85], [0.58, 1.79, 17.85], [4.96, 0.89, 19.4], [2.48, 4.48, 19.39], [3.07, 0.89, 19.39], [0.58, 4.48, 19.38], [4.97, 3.57, 20.92], [2.48, 1.78, 20.95], [3.07, 3.58, 20.93], [0.58, 1.78, 20.93], [0.0, 0.88, 22.53], [2.49, 4.49, 22.5], [3.08, 0.89, 22.53], [0.6, 4.5, 22.46], [4.88, 3.45, 23.81], [2.41, 1.95, 23.92], [3.12, 3.61, 23.97], [0.63, 1.83, 23.96], [4.87, 6.11, 7.19], [2.38, 10.01, 7.18], [3.11, 6.27, 7.02], [0.62, 9.85, 7.02], [0.0, 8.94, 8.5], [2.49, 7.18, 8.5], [3.08, 8.95, 8.54], [0.59, 7.16, 8.54], [4.96, 6.26, 10.11], [2.48, 9.85, 10.11], [3.06, 6.28, 10.09], [0.58, 9.84, 10.09], [4.96, 8.95, 11.65], [2.48, 7.17, 11.65], [3.07, 8.95, 11.64], [0.58, 7.16, 11.65], [4.96, 6.27, 13.19], [2.48, 9.85, 13.19], [3.07, 6.27, 13.19], [0.58, 9.85, 13.19], [4.96, 8.95, 14.74], [2.48, 7.16, 14.74], [3.07, 8.95, 14.74], [0.58, 7.16, 14.74], [4.96, 6.27, 16.3], [2.48, 9.85, 16.3], [3.07, 6.27, 16.3], [0.58, 9.85, 16.3], [4.96, 8.95, 17.85], [2.48, 7.16, 17.85], [3.07, 8.95, 17.85], [0.58, 7.16, 17.85], [4.96, 6.27, 19.4], [2.48, 9.85, 19.4], [3.07, 6.27, 19.39], [0.58, 9.85, 19.4], [4.97, 8.95, 20.96], [2.48, 7.18, 20.94], [3.07, 8.97, 20.95], [0.59, 7.16, 20.93], [0.01, 6.28, 22.52], [2.5, 9.84, 22.56], [3.09, 6.26, 22.48], [0.6, 9.85, 22.53], [4.92, 8.83, 23.97], [2.42, 7.25, 23.91], [3.13, 8.9, 24.01], [0.63, 7.16, 23.98], [0.61, 7.65, 50.57], [2.68, 7.63, 50.58], [1.65, 9.44, 49.02], [4.14, 9.43, 48.09], [1.65, 7.64, 47.17], [4.14, 7.64, 46.24], [3.09, 9.45, 44.69], [0.19, 9.42, 44.68], [1.76, 7.67, 41.59], [3.84, 7.63, 41.6], [2.81, 9.44, 40.04], [0.32, 9.43, 39.1], [2.8, 7.65, 38.18], [0.31, 7.64, 37.24], [4.24, 9.45, 35.69], [1.34, 9.42, 35.68], [2.91, 7.67, 32.6], [0.02, 7.63, 32.6], [3.96, 9.44, 31.05], [1.45, 9.41, 30.12], [3.95, 7.65, 29.17], [1.45, 7.65, 28.23], [0.53, 9.47, 26.49], [2.57, 9.47, 26.87], [0.61, 0.49, 50.57], [2.68, 0.47, 50.58], [1.65, 2.27, 49.02], [4.14, 2.27, 48.09], [1.65, 0.48, 47.17], [4.14, 0.48, 46.24], [3.09, 2.28, 44.69], [0.19, 2.26, 44.68], [1.76, 0.51, 41.59], [3.84, 0.47, 41.6], [2.81, 2.28, 40.04], [0.32, 2.27, 39.1], [2.8, 0.48, 38.18], [0.31, 0.48, 37.24], [4.24, 2.28, 35.69], [1.34, 2.26, 35.68], [2.91, 0.51, 32.6], [0.02, 0.47, 32.6], [3.96, 2.28, 31.05], [1.48, 2.3, 30.11], [3.94, 0.48, 29.2], [1.43, 0.47, 28.31], [0.37, 2.33, 26.87], [2.42, 2.14, 26.63], [0.61, 4.07, 50.57], [2.68, 4.05, 50.58], [1.65, 5.85, 49.02], [4.14, 5.85, 48.09], [1.65, 4.06, 47.17], [4.14, 4.06, 46.24], [3.09, 5.86, 44.69], [0.19, 5.84, 44.68], [1.76, 4.09, 41.59], [3.84, 4.05, 41.6], [2.81, 5.86, 40.04], [0.32, 5.85, 39.1], [2.8, 4.07, 38.18], [0.31, 4.06, 37.24], [4.24, 5.86, 35.69], [1.34, 5.84, 35.68], [2.91, 4.09, 32.6], [0.02, 4.05, 32.6], [3.96, 5.86, 31.05], [1.48, 5.86, 30.09], [3.99, 4.07, 29.17], [1.53, 4.08, 28.25], [0.41, 5.79, 26.74], [2.46, 5.98, 26.51]], "relaxed_positions_A": [[4.87, 0.73, 7.19], [2.38, 4.64, 7.18], [3.11, 0.9, 7.02], [0.62, 4.48, 7.02], [0.0, 3.57, 8.5], [2.49, 1.8, 8.5], [3.08, 3.58, 8.54], [0.59, 1.79, 8.54], [4.96, 0.89, 10.11], [2.48, 4.48, 10.11], [3.06, 0.91, 10.09], [0.58, 4.47, 10.09], [4.96, 3.58, 11.65], [2.48, 1.79, 11.65], [3.07, 3.58, 11.64], [0.58, 1.79, 11.65], [4.96, 0.9, 13.19], [2.48, 4.48, 13.19], [3.07, 0.9, 13.19], [0.58, 4.48, 13.19], [4.96, 3.58, 14.74], [2.48, 1.79, 14.74], [3.07, 3.58, 14.74], [0.58, 1.79, 14.74], [4.96, 0.9, 16.3], [2.48, 4.48, 16.3], [3.07, 0.9, 16.3], [0.58, 4.48, 16.3], [4.96, 3.58, 17.85], [2.48, 1.79, 17.85], [3.07, 3.58, 17.85], [0.58, 1.79, 17.85], [4.97, 0.89, 19.4], [2.48, 4.48, 19.4], [3.07, 0.9, 19.4], [0.58, 4.48, 19.39], [4.97, 3.58, 20.92], [2.48, 1.79, 20.94], [3.07, 3.59, 20.94], [0.58, 1.78, 20.95], [0.01, 0.88, 22.54], [2.49, 4.5, 22.52], [3.08, 0.9, 22.52], [0.6, 4.49, 22.48], [4.88, 3.45, 23.83], [2.41, 1.96, 23.89], [3.11, 3.61, 24.01], [0.63, 1.82, 24.0], [4.87, 6.11, 7.19], [2.38, 10.01, 7.18], [3.11, 6.27, 7.02], [0.62, 9.85, 7.02], [0.0, 8.94, 8.5], [2.49, 7.18, 8.5], [3.08, 8.95, 8.54], [0.59, 7.16, 8.54], [4.96, 6.26, 10.11], [2.48, 9.85, 10.11], [3.06, 6.28, 10.09], [0.58, 9.84, 10.09], [4.96, 8.95, 11.65], [2.48, 7.17, 11.65], [3.07, 8.95, 11.64], [0.58, 7.16, 11.65], [4.96, 6.27, 13.19], [2.48, 9.85, 13.19], [3.07, 6.27, 13.19], [0.58, 9.85, 13.19], [4.96, 8.95, 14.74], [2.48, 7.16, 14.74], [3.07, 8.95, 14.74], [0.58, 7.16, 14.74], [4.96, 6.27, 16.3], [2.48, 9.85, 16.3], [3.07, 6.27, 16.3], [0.58, 9.85, 16.3], [4.96, 8.95, 17.85], [2.48, 7.16, 17.85], [3.07, 8.95, 17.85], [0.58, 7.16, 17.85], [4.97, 6.27, 19.4], [2.48, 9.85, 19.4], [3.07, 6.27, 19.39], [0.58, 9.85, 19.4], [4.97, 8.95, 20.96], [2.48, 7.18, 20.94], [3.07, 8.97, 20.96], [0.58, 7.16, 20.94], [0.01, 6.27, 22.53], [2.49, 9.85, 22.56], [3.09, 6.27, 22.49], [0.6, 9.85, 22.53], [4.91, 8.82, 23.95], [2.41, 7.28, 23.89], [3.11, 8.93, 24.04], [0.63, 7.16, 24.02], [0.59, 7.64, 50.69], [2.66, 7.62, 50.7], [1.63, 9.42, 49.14], [4.12, 9.42, 48.21], [1.63, 7.63, 47.28], [4.12, 7.63, 46.35], [3.07, 9.43, 44.8], [0.17, 9.41, 44.79], [1.74, 7.65, 41.71], [3.82, 7.62, 41.72], [2.78, 9.42, 40.16], [0.3, 9.42, 39.22], [2.78, 7.63, 38.29], [0.29, 7.63, 37.36], [4.22, 9.43, 35.81], [1.32, 9.41, 35.8], [2.89, 7.65, 32.71], [-0.0, 7.62, 32.72], [3.93, 9.42, 31.16], [1.43, 9.4, 30.23], [3.93, 7.63, 29.28], [1.43, 7.63, 28.33], [0.51, 9.45, 26.6], [2.56, 9.44, 26.95], [0.59, 0.47, 50.69], [2.66, 0.45, 50.7], [1.63, 2.26, 49.14], [4.12, 2.25, 48.21], [1.63, 0.46, 47.28], [4.12, 0.46, 46.35], [3.07, 2.27, 44.8], [0.17, 2.24, 44.79], [1.74, 0.49, 41.71], [3.82, 0.45, 41.72], [2.78, 2.26, 40.16], [0.3, 2.26, 39.22], [2.78, 0.47, 38.29], [0.29, 0.46, 37.36], [4.22, 2.27, 35.81], [1.32, 2.24, 35.8], [2.89, 0.49, 32.71], [-0.0, 0.45, 32.72], [3.93, 2.26, 31.16], [1.46, 2.27, 30.23], [3.92, 0.47, 29.3], [1.42, 0.46, 28.39], [0.35, 2.29, 26.93], [2.42, 2.16, 26.73], [0.59, 4.06, 50.69], [2.66, 4.04, 50.7], [1.63, 5.84, 49.14], [4.12, 5.84, 48.21], [1.63, 4.04, 47.28], [4.12, 4.05, 46.35], [3.07, 5.85, 44.8], [0.17, 5.82, 44.79], [1.74, 4.07, 41.71], [3.82, 4.03, 41.72], [2.78, 5.84, 40.16], [0.3, 5.84, 39.22], [2.78, 4.05, 38.29], [0.29, 4.05, 37.36], [4.22, 5.85, 35.81], [1.32, 5.82, 35.8], [2.89, 4.07, 32.71], [-0.0, 4.03, 32.72], [3.93, 5.84, 31.16], [1.46, 5.84, 30.21], [3.95, 4.06, 29.29], [1.49, 4.06, 28.34], [0.37, 5.8, 26.85], [2.43, 5.91, 26.65]], "largest_force_eV_per_A": 0.057}, "run_times": ["structure search with the learned potential PET-MAD and D3 (168 atoms): 364 s on 16 vCPUs (AMD EPYC).", "r²SCAN+rVV10 potentials and edges of a bulk crystal in our DFT code, 2 runs (4 to 8 atoms): 4 to 7 s each on 16 vCPUs (AMD EPYC, Intel Xeon).", "HSE06 band edges of a bulk crystal in our DFT code, 2 runs (4 to 8 atoms): 8 to 13 s each on 16 vCPUs (Intel Xeon).", "r²SCAN+rVV10 relaxation of a slab in our DFT code, 3 runs (72 to 168 atoms): 53 to 582 s each on 16 vCPUs (AMD EPYC, Intel Xeon).", "r²SCAN+rVV10 single point of a slab in our DFT code, 3 runs (72 to 168 atoms): 24 to 132 s each on 16 vCPUs (AMD EPYC, Intel Xeon)."]}